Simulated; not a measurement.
{"material": "P6₃mc MgTe(10-10) on R-3m Bi₂Te₃(0001)", "family": "junctions of semiconductors and insulators", "design": {"substrate": "Bi2Te3", "film": "MgTe", "fit": 1}, "method": "One abrupt interface between two stoichiometric slabs in vacuum, at 0 K, with the film strained to the substrate. Indices are on the axes of each space group's standard setting. Each crystal was relaxed beforehand in r²SCAN+rVV10 in VASP. The learned potential PET-MAD ranked its faces and endings, and with D3 chose the arrangement, and but for magnetic metals and some other magnets set the film's thinning and inner displacements and each slab's far face, which DFT holds as they are. r²SCAN+rVV10 in our DFT code (PAW, 480 eV, dipole correction) relaxed up to 6 Å on each side of the interface, and the same atoms of each slab alone, for up to three pairs of endings. The values are those of the pair with the highest work of separation less the cost of its two cuts, which is the potential's less what the bare slabs gain in DFT. Band edges are those of the unstrained bulk crystals in HSE06, plus any spin–orbit shift, lined up by the atoms' potentials in each slab's middle, and followed to the interface along any field there. The spin–orbit shifts of Bi₂Te₃ are HSE06's own, on that build. They're how far the whole zone's edges move, against the mean potential, when the coupling is turned on. The spin–orbit shifts of MgTe are from r²SCAN in VASP.", "check_against_measurements": {"summary": "The valence offsets were compared with published measurements on 103 pairs, whatever face was measured, and the conduction offsets on 40, many of them derived from measured gaps. They were 0.91 and 0.93 eV off (root mean square). Half of the valence offsets were within 0.38 eV, but 19 missed by over 1 eV, and the worst by 3.9 eV. Sorted afterwards, those with a face that is said to be made neutral by a partly filled plane, or with a warning of a field, did no better than predicting no change, and those with a gap of over 6 eV were about 1.2 eV off. The work and the dipole are unchecked. About a fifth of the library was added after this comparison: most of its magnets, ordered alloys and semimetals, every crystal of over 24 atoms, and those with Pr, Nd or a noble gas.", "properties": {"valence offset": {"bar": "missed, with a mean error in a change of 0.92 eV, against a bar of 0.35 and 1.76 for predicting no change", "least_change_taken_as_resolved": "0.95 eV"}, "conduction offset": {"bar": "missed, with a mean error in a change of 0.70 eV, against a bar of 0.35 and 1.42 for predicting no change", "least_change_taken_as_resolved": "0.95 eV"}}}, "known_limit": "Our DFT code often warns that a k-mesh, which is shifted off Γ, lacks the crystal's symmetry. For 107 bulk crystals with that warning, the HSE06 gaps were within 0.1 eV of VASP's. Its effect on the slabs is untested.", "warnings": ["Nothing tests how far the two crystals would react in time, or whether this interface could be grown. Other faces, endings or oxygen contents can give very different values."], "caution": "Some of these results are doubtful; see the notes after them.", "substrate": {"formula": "Bi2Te3", "space_group": "R-3m", "lattice_lengths_A": [4.393, 4.393, 31.582], "face": "(0001)", "cells_in_the_ending": 1, "outer_planes_before_relaxing": "Te, Bi at 1.7 Å", "on_the_relaxed_bare_face": "each element's outermost atom lies at a depth of 0.0 Å for Te and 1.7 Å for Bi", "hse06_gap_eV": 0.08, "r2scan_rvv10_gap_without_spin_orbit_coupling_eV": 0.72, "spin_orbit_coupling_included": true, "bare_ionisation_energy_eV": 5.29, "bare_electron_affinity_eV": 5.21}, "film": {"formula": "MgTe", "space_group": "P6_3mc", "lattice_lengths_A": [4.554, 4.554, 7.436], "face": "(10-10)", "cells_in_the_ending": 1, "outer_planes_before_relaxing": "MgTe, MgTe at 1.3 Å", "on_the_relaxed_bare_face": "each element's outermost atom lies at a depth of 0.0 Å for Te and 0.9 Å for Mg", "note": "The lattice lengths are the unstrained crystal's, and the bare levels the strained film's.", "hse06_gap_eV": 3.11, "r2scan_rvv10_gap_without_spin_orbit_coupling_eV": 3.15, "spin_orbit_coupling_included": true, "bare_ionisation_energy_eV": 6.26, "bare_electron_affinity_eV": 3.15}, "fit": "1 cell of MgTe(10-10) on 2 of Bi₂Te₃(0001), with [1-210] along [1-210], in 33.4 Å² and 50 atoms; the film is strained by +2.3% and −3.5% in the plane and +0.8% along its normal", "values": {"valence_offset_eV": -0.28, "conduction_offset_eV": 2.75, "work_of_separation_J_per_m2": 0.31, "shortest_distance_across_A": 3.03, "interface_dipole_eV": 0.69, "alignment": "straddling (type I), with the lower conduction edge in Bi₂Te₃ and the higher valence edge in Bi₂Te₃"}, "standard_errors": {}, "definitions": {"valence_offset_eV": "The film's valence edge less the substrate's.", "conduction_offset_eV": "The film's conduction edge less the substrate's.", "work_of_separation_J_per_m2": "The energy to part the interface into two relaxed slabs, with the film still strained.", "shortest_distance_across_A": "The shortest distance between an atom of the substrate and one of the film.", "interface_dipole_eV": "How far joining raises the film's levels against the substrate's, from where a common vacuum level puts them."}, "search": ["the learned potential PET-MAD, with D3's dispersion, relaxed 32 placings, and has a work of separation of 0.36 J/m² for this one", "Bi₂Te₃ ends, before relaxing and in one cell of its face, in Te, Bi at 1.7 Å", "MgTe ends, before relaxing and in one cell of its face, in MgTe, MgTe at 1.3 Å"], "other_endings": [], "bonding": "shortest distance across 3.03 Å (Mg–Te, the film's atom first); contacts within 1.17 times their covalent radii and 0.7 Å of both atoms' shortest: Mg–Te 3.0 per nm² at 3.03 Å", "structure": {"cell_A": [[4.393, 0.0, 0.0], [0.0, 7.609, 0.0], [0.0, 0.0, 64.0]], "symbols": "Te Bi Te Bi Te Te Bi Te Bi Te Te Bi Te Bi Te Te Bi Te Bi Te Te Bi Te Bi Te Te Bi Te Bi Te Mg Te Mg Te Mg Te Mg Te Mg Te Mg Te Mg Te Mg Te Mg Te Mg Te", "substrate_atoms": 30, "positions_from_the_learned_potential_A": [[0.01, 0.0, 7.54], [2.2, 1.27, 9.25], [0.0, 2.54, 11.32], [0.0, 0.0, 13.35], [2.2, 1.27, 15.07], [0.0, 2.54, 18.08], [2.2, 3.8, 19.8], [2.2, 1.27, 21.84], [0.0, 2.54, 23.88], [2.2, 3.8, 25.6], [2.2, 1.27, 28.61], [4.39, 2.54, 30.33], [4.39, 0.03, 32.42], [2.19, 1.24, 34.46], [4.39, 2.6, 36.16], [2.2, 3.81, 7.54], [0.01, 5.08, 9.25], [2.2, 6.34, 11.32], [2.2, 3.8, 13.35], [4.39, 5.07, 15.07], [2.2, 6.34, 18.08], [4.39, 7.61, 19.8], [4.39, 5.07, 21.84], [2.2, 6.34, 23.88], [4.39, 7.61, 25.6], [0.0, 5.07, 28.61], [2.2, 6.34, 30.33], [2.2, 3.76, 32.35], [4.38, 5.13, 34.38], [2.19, 6.29, 36.11], [2.22, 5.68, 55.54], [2.22, 3.18, 56.46], [0.03, 2.44, 54.98], [0.03, 7.16, 54.81], [0.03, 6.2, 52.17], [0.02, 3.4, 52.29], [2.22, 2.44, 50.89], [2.22, 7.24, 50.86], [2.22, 6.24, 48.25], [2.22, 3.43, 48.28], [0.02, 2.44, 46.91], [0.03, 7.24, 46.89], [0.03, 6.24, 44.28], [0.02, 3.43, 44.31], [2.22, 2.44, 42.9], [2.22, 7.25, 42.97], [2.21, 6.28, 40.34], [2.21, 3.44, 40.29], [0.01, 2.22, 39.12], [0.02, 7.12, 38.97]], "relaxed_positions_A": [[0.01, 0.0, 7.54], [2.2, 1.27, 9.25], [0.0, 2.54, 11.32], [0.0, 0.0, 13.35], [2.2, 1.27, 15.07], [0.0, 2.54, 18.08], [2.2, 3.8, 19.8], [2.2, 1.27, 21.84], [0.0, 2.54, 23.88], [2.2, 3.8, 25.6], [2.2, 1.27, 28.61], [4.39, 2.54, 30.33], [4.39, 0.03, 32.42], [2.19, 1.24, 34.46], [4.39, 2.59, 36.15], [2.2, 3.81, 7.54], [0.01, 5.08, 9.25], [2.2, 6.34, 11.32], [2.2, 3.8, 13.35], [4.39, 5.07, 15.07], [2.2, 6.34, 18.08], [4.39, 7.61, 19.8], [4.39, 5.07, 21.84], [2.2, 6.34, 23.88], [4.39, 7.61, 25.6], [0.0, 5.07, 28.61], [2.2, 6.34, 30.33], [2.2, 3.76, 32.33], [4.39, 5.12, 34.38], [2.2, 6.29, 36.12], [2.22, 5.69, 55.55], [2.22, 3.19, 56.47], [0.02, 2.44, 55.0], [0.02, 7.17, 54.82], [0.02, 6.2, 52.19], [0.02, 3.4, 52.31], [2.22, 2.44, 50.9], [2.22, 7.25, 50.88], [2.22, 6.25, 48.27], [2.22, 3.44, 48.3], [0.02, 2.44, 46.93], [0.02, 7.25, 46.9], [0.02, 6.25, 44.29], [0.02, 3.44, 44.32], [2.22, 2.45, 42.94], [2.22, 7.26, 42.95], [2.21, 6.29, 40.35], [2.21, 3.44, 40.29], [0.01, 2.22, 39.16], [0.01, 7.12, 38.93]], "largest_force_eV_per_A": 0.04}, "notes_on_the_results": {"warnings": ["Spin–orbit coupling may close or invert Bi₂Te₃'s gap, so its edges may be out by a few tenths of an eV.", "The comparison with measurements had no search of the whole zone, and took every spin–orbit shift from r²SCAN, so it doesn't test how the edges of Bi₂Te₃ are found here."]}, "run_times": ["structure search with the learned potential PET-MAD and D3 (50 atoms): 98 s on 16 vCPUs (AMD EPYC).", "r²SCAN+rVV10 potentials and edges of a bulk crystal in our DFT code, 2 runs (4 to 5 atoms): 7 to 13 s each on 16 vCPUs (AMD EPYC).", "HSE06 band edges of a bulk crystal in our DFT code, 2 runs (4 to 5 atoms): 10 to 11 s each on 16 vCPUs (AMD EPYC).", "r²SCAN+rVV10 relaxation of a slab in our DFT code, 3 runs (20 to 50 atoms): 20 to 60 s each on 16 vCPUs (Intel Xeon).", "r²SCAN+rVV10 single point of a slab in our DFT code, 3 runs (20 to 50 atoms): 19 to 106 s each on 16 vCPUs (Intel Xeon).", "HSE06 band edges of Bi₂Te₃, at listed points and over the zone, in our DFT code (5 atoms): 14 s on 16 vCPUs (AMD EPYC).", "HSE06 band edges of Bi₂Te₃ over the zone, without and with spin–orbit coupling, each started from r²SCAN, in our DFT code (5 atoms): 174 s on 16 vCPUs (Intel Xeon).", "HSE06 band edges of MgTe, at listed points and over the zone, in our DFT code (4 atoms): 7 s on 16 vCPUs (Intel Xeon)."]}